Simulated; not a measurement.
{"material": "amorphous Al₅₇Si₃₇La₆ oxynitride with 37% N", "family": "silicate, aluminate and oxynitride glasses", "design": {"Al": 57, "Mg": 0, "Sr": 0, "La": 6, "Y": 0, "Sc": 0, "Ta": 0, "Ti": 0, "nitrogen": 37}, "nominal_atomic_percent": {"Al": 23.54, "Si": 15.28, "La": 2.48, "O": 36.99, "N": 21.72}, "method": "One small cell of this glass, which a learned potential quenched from the melt. r²SCAN in the DFT code relaxed the atoms without spin, in a cell whose volume the potential had set, and HSE06 was run on the result. A gap lies between a cell's highest filled and lowest empty levels at Γ, so tail and defect states count. The formation energy is from the elements' crystals and O₂ and N₂ molecules, with no correction. The quench is many orders of magnitude faster than any real melt's, and the glass has no hydrogen or pores, so a deposited film may be denser or lighter. This composition may crystallise, unmix or lose nitrogen when it is really melted.", "check_against_measurements": "None of these values has been checked against measurements.", "atoms_in_the_cell": {"Al": 19, "La": 2, "N": 17, "O": 30, "Si": 12}, "shows_crystalline_order": false, "formation_energy_ev_per_atom": -2.348, "r2scan_gap_ev": 2.704, "hse06_gap_ev": 3.918, "relaxation": {"converged": true, "steps": 5, "energy_change_ev": -0.102, "largest_force_left_ev_per_angstrom": 0.056}, "structure_from_the_learned_potential": {"cubic_cell_side_angstrom": 9.863, "positions_angstrom": {"Al": [[3.497, 1.448, 3.362], [9.203, 9.642, 2.166], [6.271, 0.865, 2.702], [6.899, 8.877, 0.41], [3.954, 4.357, 6.854], [0.598, 2.055, 3.396], [7.372, 1.612, 8.103], [7.841, 8.814, 7.351], [2.387, 2.758, 8.759], [1.036, 8.637, 6.875], [8.075, 1.252, 5.03], [6.3, 5.976, 1.832], [1.587, 7.503, 2.042], [8.666, 6.869, 5.169], [1.092, 9.322, 4.395], [2.093, 1.773, 5.777], [9.504, 2.205, 0.398], [5.238, 1.543, 5.845], [4.168, 4.297, 4.194]], "La": [[0.076, 4.122, 6.629], [8.645, 5.624, 9.791]], "N": [[5.192, 5.615, 7.587], [2.636, 6.566, 3.238], [7.474, 5.574, 5.906], [0.419, 0.605, 0.838], [1.426, 8.484, 8.639], [7.488, 9.825, 1.815], [5.215, 3.502, 5.603], [1.902, 7.974, 5.421], [3.444, 6.598, 9.544], [2.612, 8.733, 1.149], [6.326, 8.166, 6.457], [5.099, 9.095, 9.627], [5.779, 4.759, 0.47], [7.842, 2.746, 9.64], [7.908, 3.129, 4.56], [2.908, 1.041, 9.148], [6.387, 0.533, 4.645]], "O": [[4.856, 7.284, 1.749], [7.609, 9.728, 8.852], [9.326, 0.702, 3.859], [7.785, 5.031, 2.377], [8.174, 0.735, 6.698], [3.63, 4.055, 8.735], [3.037, 5.214, 5.439], [7.613, 7.866, 4.146], [3.342, 3.17, 3.229], [1.865, 0.801, 3.439], [1.087, 0.393, 6.079], [0.962, 2.84, 4.895], [3.658, 1.233, 5.191], [5.455, 1.231, 7.63], [4.619, 0.676, 2.404], [4.878, 8.097, 4.208], [5.174, 5.559, 3.386], [0.869, 6.565, 0.706], [9.22, 8.084, 6.423], [0.99, 5.823, 8.093], [7.492, 3.184, 7.095], [6.651, 2.727, 2.217], [5.257, 2.024, 0.114], [0.727, 3.126, 9.185], [7.609, 6.961, 8.219], [2.475, 3.009, 6.966], [7.286, 7.172, 0.929], [9.404, 2.942, 2.237], [0.353, 5.871, 4.898], [0.368, 8.385, 2.968]], "Si": [[6.313, 8.607, 4.834], [4.265, 6.97, 3.257], [1.739, 6.848, 9.13], [6.364, 3.11, 0.537], [4.616, 0.785, 9.102], [4.0, 8.048, 0.493], [4.596, 5.342, 9.168], [6.504, 6.548, 7.035], [7.96, 3.528, 2.923], [1.948, 6.437, 4.82], [6.916, 3.954, 5.761], [1.773, 9.734, 0.011]]}}, "structure_relaxed_by_dft": {"cubic_cell_side_angstrom": 9.863, "positions_angstrom": {"Al": [[3.496, 1.453, 3.363], [9.182, 9.629, 2.168], [6.252, 0.832, 2.719], [6.888, 8.883, 0.388], [3.963, 4.356, 6.857], [0.576, 2.047, 3.403], [7.383, 1.613, 8.106], [7.862, 8.817, 7.351], [2.373, 2.762, 8.764], [1.046, 8.62, 6.869], [8.072, 1.242, 5.036], [6.301, 5.984, 1.834], [1.582, 7.491, 2.021], [8.657, 6.878, 5.152], [1.134, 9.314, 4.393], [2.082, 1.767, 5.786], [9.481, 2.186, 0.398], [5.228, 1.532, 5.848], [4.179, 4.293, 4.172]], "La": [[0.091, 4.161, 6.619], [8.644, 5.597, 9.762]], "N": [[5.206, 5.602, 7.593], [2.635, 6.565, 3.223], [7.485, 5.581, 5.914], [0.405, 0.592, 0.833], [1.405, 8.491, 8.644], [7.467, 9.826, 1.803], [5.228, 3.497, 5.598], [1.939, 7.975, 5.425], [3.456, 6.605, 9.54], [2.607, 8.729, 1.147], [6.353, 8.164, 6.468], [5.097, 9.11, 9.635], [5.765, 4.76, 0.479], [7.825, 2.741, 9.659], [7.921, 3.123, 4.568], [2.895, 1.045, 9.144], [6.388, 0.531, 4.65]], "O": [[4.874, 7.305, 1.753], [7.64, 9.726, 8.852], [9.312, 0.695, 3.862], [7.783, 5.04, 2.387], [8.196, 0.749, 6.704], [3.624, 4.054, 8.723], [3.048, 5.22, 5.423], [7.582, 7.845, 4.123], [3.353, 3.172, 3.207], [1.862, 0.827, 3.44], [1.084, 0.382, 6.075], [0.956, 2.837, 4.9], [3.649, 1.238, 5.195], [5.457, 1.245, 7.637], [4.609, 0.659, 2.421], [4.868, 8.105, 4.22], [5.179, 5.587, 3.398], [0.861, 6.558, 0.686], [9.226, 8.077, 6.409], [1.019, 5.823, 8.076], [7.515, 3.191, 7.104], [6.638, 2.728, 2.237], [5.246, 2.029, 0.121], [0.703, 3.115, 9.178], [7.625, 6.952, 8.226], [2.454, 3.018, 6.97], [7.295, 7.169, 0.925], [9.389, 2.943, 2.237], [0.362, 5.878, 4.89], [0.377, 8.381, 2.97]], "Si": [[6.312, 8.602, 4.846], [4.261, 6.99, 3.252], [1.745, 6.861, 9.124], [6.349, 3.108, 0.556], [4.603, 0.791, 9.107], [4.003, 8.056, 0.494], [4.59, 5.331, 9.169], [6.512, 6.551, 7.052], [7.951, 3.533, 2.929], [1.962, 6.444, 4.809], [6.935, 3.958, 5.776], [1.765, 9.731, 0.014]]}}, "run_times": ["a learned potential's quench at 7 K/ps in LAMMPS, 4 melts to a run, 4 runs (402 atoms): 4,159 to 4,541 s each on 4 vCPUs (AMD EPYC).", "a learned potential's quench of 6 small cells in LAMMPS (80 atoms): 299 s on 4 vCPUs (AMD EPYC).", "r²SCAN relaxation, 6 runs (80 to 82 atoms): 19 to 74 s each on 16 vCPUs (AMD EPYC, Intel Xeon).", "r²SCAN single point, 6 runs (80 to 82 atoms): 5 to 21 s each on 16 vCPUs (AMD EPYC, Intel Xeon).", "HSE06 single point, 6 runs (80 to 82 atoms): 11 to 52 s each on 16 vCPUs (AMD EPYC, Intel Xeon)."]}